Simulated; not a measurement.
{"series": "Adsorption of the compounds MMe3 on bare MgO(100)", "what_changes": "the central atom M", "about": "These values are gathered from the members' own records, and the series may have further members that aren't given here. A pair of members is compared in the methods that have both. The methods disagree on it if two put it in opposite orders, each by more than any stated margin, and it's otherwise too close to tell if one is within that margin. Signs are counted likewise. A percentage is null where the mean size is within the margin. Agreement between methods doesn't show that they're right.", "quantities": [{"quantity": "adsorption energy, in eV", "methods_and_checks": ["Plane-wave PAW DFT, with one adsorbate in a periodic slab's cell. A learned potential proposed the poses, r²SCAN+rVV10 relaxed the best, and the other functionals took its lowest structure, which they relaxed again on metals and left as it was elsewhere, so another form may be lower in them. Each value is for the lowest structure found in which the adsorbate stays whole, counted from the clean slab and the free adsorbate, and is negative for binding. A member that reacted in every start, or in effect in its lowest structure, is missing. Reactions weren't searched for and no barrier was calculated, so a member with no remark on a lower product may be only metastable too. Members can also differ in their cell, as each one's coverage shows, and unlike surfaces in their slab's thickness and in how fully they're ended."], "members": [{"member": "AlMe3", "note": "0.7 per nm²; Al bonded to the surface's O at 1.86 Å; counted from the monomer, though its vapour can be largely dimers; its class is unchecked against measurements", "r²SCAN+rVV10": -2.03, "rev-vdW-DF2": -1.65, "RPBE-D3": -1.97, "HSE06-D3": -2.31, "ωB97M-V": -2.01}, {"member": "GaMe3", "note": "0.7 per nm²; Ga bonded to the surface's O at 2.04 Å; its class is unchecked against measurements", "r²SCAN+rVV10": -1.41, "rev-vdW-DF2": -1.05, "RPBE-D3": -1.38, "HSE06-D3": -1.64, "ωB97M-V": -1.38}, {"member": "InMe3", "note": "0.7 per nm²; In bonded to the surface's O at 2.30 Å; its class is unchecked against measurements", "r²SCAN+rVV10": -1.31, "rev-vdW-DF2": -0.97, "RPBE-D3": -1.31, "HSE06-D3": -1.57, "ωB97M-V": -1.31}], "agreement": {"margin": 0.05, "all methods": {"on_each_member's_sign": {"agree": 3, "disagree": 0}, "on_each_pair's_order": {"agree": 3, "disagree": 0}}, "rev-vdW-DF2 against r²SCAN+rVV10": {"on_each_member's_sign": {"agree": 3, "disagree": 0}, "on_each_pair's_order": {"agree": 3, "disagree": 0}, "mean_difference": 0.36, "mean_absolute_difference_as_percent_of_the_mean_size": 22.7, "mean_absolute_difference_in_changes_between_members_as_percent_of_their_mean_size": 5.6}, "RPBE-D3 against r²SCAN+rVV10": {"on_each_member's_sign": {"agree": 3, "disagree": 0}, "on_each_pair's_order": {"agree": 3, "disagree": 0}, "mean_difference": 0.03, "mean_absolute_difference_as_percent_of_the_mean_size": 1.9, "mean_absolute_difference_in_changes_between_members_as_percent_of_their_mean_size": 8.3}, "HSE06-D3 against r²SCAN+rVV10": {"on_each_member's_sign": {"agree": 3, "disagree": 0}, "on_each_pair's_order": {"agree": 3, "disagree": 0}, "mean_difference": -0.257, "mean_absolute_difference_as_percent_of_the_mean_size": 16.2, "mean_absolute_difference_in_changes_between_members_as_percent_of_their_mean_size": 6.9}, "ωB97M-V against r²SCAN+rVV10": {"on_each_member's_sign": {"agree": 3, "disagree": 0}, "on_each_pair's_order": {"agree": 3, "disagree": 0}, "mean_difference": 0.0167, "mean_absolute_difference_as_percent_of_the_mean_size": 1.1, "mean_absolute_difference_in_changes_between_members_as_percent_of_their_mean_size": 4.2}}}]}